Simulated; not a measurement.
{"title": "H dissolved in θ-TaN, between its sites and at its vacancies", "series": ["H in conducting nitrides, at vacancies", "H in conducting nitrides, between the sites", "Light impurities in θ-TaN, at N vacancies", "Light impurities in θ-TaN, at Ta vacancies", "Light impurities in θ-TaN, between the sites"], "method": "Plane-wave PAW DFT in VASP 6.6.1, in a neutral periodic cell of the ideal crystal, of fixed size, with no spin–orbit coupling. The supercells have no spin, though PBEsol tested the guest's main structures for a moment. The learned potentials PET-OMat-S 1.0 and PET-MAD-S 1.6 proposed structures and shaped the optimiser's steps, and give none of the values. r²SCAN relaxed them with quicker settings: a coarse 2×2×2 k-mesh, a smearing of 0.2 eV, a cutoff of 400 eV, and softer PAW datasets, some with fewer semicore shells. Those also gave the guest's force constants, by central differences with the host held still. Its final energies are single points at 500 eV, with the recommended or harder datasets, on a 5×5×5 mesh in the coarse mesh's density (Harris's energy), extrapolated from a smearing of 0.1 eV to none. For those each structure was given any symmetry that it had within 0.1 Å, and stretched to those datasets' lattice, which was relaxed at 800 eV. r²SCAN+rVV10, PBEsol and RPBE gave single points at those structures on the coarse mesh, stretched to each one's own lattice (for r²SCAN+rVV10 only to first order, by the pressure), and take r²SCAN's correction for the mesh and its force constants. Each relaxed its own gases and elements.", "search": "Each potential relaxed the guest from starts all over the crystal and within 2.8 Å of each vacancy, and shook the lowest forms. Forms with a neighbour of another element in the vacancy, and the guest at that neighbour's site, were also sought. r²SCAN screened the unlike low ones by single points, and relaxed the likeliest. A lower form can be missed, and the guest meets no other defect or guest. Twenty random cases were searched again, harder and from another seed but with the same potentials. They gave no lower interstitial, and one trap that was 0.04 eV lower. ", "definitions": "A solution energy is that of putting one guest atom in the crystal, in the lowest form found, and is positive where that costs energy. It's static unless it has the zero-point energies, of the guest and the gas alone. At a vacancy the guest may take the empty site or lie beside it, and the removed atom joins its own pure element (N₂ gas; body-centred cubic Ta), so those energies are lower in a crystal that is poor in that element, and the sites are not for one equilibrium. A binding energy is that gained when an interstitial guest meets a vacancy that is already there. A solubility is the guests per host atom in equilibrium with 1 bar of each named gas, for an ideal gas and guests that don't meet. Above about −2 it only says how far the guest's activity must fall for the solution to be dilute, and any compound that the guest forms with the host would cap it. Values at a temperature count the guest's own harmonic vibrations and its equivalent places, but not the host's vibrations, expansion, melting or changes of phase, which can be worth a decade or two. A relaxation volume is the defect's swelling of the crystal at a fixed shape: the rise in the cell's pressure times its volume, over the bulk modulus for an even scaling of the perfect crystal. A free crystal's can differ much where the crystal is anisotropic or its atoms shift under pressure, and a small one even in sign. The strain energy is roughly what the even swelling would release, and hasn't been taken off.", "known_errors": "We found no sound measurement for this sort of guest and host, so these values are unchecked. In tests, a still finer mesh moved solution and binding energies by up to 0.07 eV (6%) in eight cases, harder datasets at 600 eV by up to 0.04 eV (1%) in six, and a self-consistent density moved five solution energies by up to 0.03 eV (1%). Seventeen metals' vacancies were within 3% of a second program's. The fine mesh's own correction can be 0.6 eV (20 to 60%), so the other methods, which borrow it, aren't wholly independent. The cell's size wasn't tested. Relaxation volumes come from the coarse mesh, and were up to 12% off for five interstitials, and probably about 20% for copper's vacancy, though one doubtful test gave 50%.", "host": {"name": "θ-TaN", "structure": "WC type", "space_group": "P-6m2 (187)", "r²SCAN lattice constants, Å": [2.94, 2.94, 2.888], "r²SCAN bulk modulus, under a uniform stretch with no relaxation, GPa": 361, "supercell": "128 sites, about 12 Å or more from their images", "formation energy, eV per atom": {"r²SCAN": -1.31, "r²SCAN+rVV10": -1.39, "PBEsol": -1.33, "RPBE": -0.95}, "r²SCAN mean Bader charges, e": {"Ta": 1.62, "N": -1.62}}, "forms": {"as an interstitial": {"solution energy, eV": {"from H₂ gas": {"static": {"r²SCAN": 0.91, "r²SCAN+rVV10": 0.89, "PBEsol": 0.83, "RPBE": 1.07}, "with zero-point energies": {"r²SCAN": 1.09, "r²SCAN+rVV10": 1.06, "PBEsol": 1.01, "RPBE": 1.25}}}, "agreement": "r²SCAN, r²SCAN+rVV10, PBEsol and RPBE put the static solution energy from H₂ gas from 0.83 to 1.07 eV, a spread of 26% of r²SCAN's value.", "log₁₀ of the solubility in this form": {"under H₂": {"100 °C": {"r²SCAN": -17.8, "r²SCAN+rVV10": -17.4, "PBEsol": -16.7, "RPBE": -19.9}, "400 °C": {"r²SCAN": -11.6, "r²SCAN+rVV10": -11.4, "PBEsol": -11.0, "RPBE": -12.8}, "800 °C": {"r²SCAN": -8.8, "r²SCAN+rVV10": -8.7, "PBEsol": -8.4, "RPBE": -9.5}}}, "r²SCAN's lowest form": {"form": "The guest lies 1.7 Å from the nearest site, which is one of Ta.", "guest's nearest atoms' distances, Å": {"Ta": [1.77, 1.77, 1.77], "N": [2.25, 2.25, 2.25, 2.25, 2.25, 2.25]}, "guest's Bader charge, e": -0.46, "guest's Bader volume, Å³": 3.3, "quanta of the guest's vibrations, meV": [97, 262, 262], "relaxation volume, Å³": 2.3, "strain energy of the fixed cell, eV": 0.0, "atoms around the guest (x y z from it, Å)": "Ta -1.53 -0.88 0.00; Ta 0.00 1.77 0.00; Ta 1.53 -0.88 0.00; N 1.49 0.86 -1.45; N 1.49 0.86 1.45; N 0.00 -1.72 -1.45; N 0.00 -1.72 1.45; N -1.49 0.86 -1.45; N -1.49 0.86 1.45; Ta -1.47 -0.85 -2.89; Ta -1.47 -0.85 2.89; Ta 0.00 1.70 -2.89; Ta 0.00 1.70 2.89; Ta 1.47 -0.85 -2.89; Ta 1.47 -0.85 2.89; Ta 0.00 -3.40 0.00; Ta -2.95 1.70 0.00; Ta 2.95 1.70 0.00"}}, "at the N vacancy": {"lone vacancy's formation energy, eV": {"r²SCAN": 5.13, "r²SCAN+rVV10": 5.33, "PBEsol": 5.05, "RPBE": 4.19}, "solution energy, with the making of the vacancy, eV": {"from H₂ gas": {"static": {"r²SCAN": 5.59, "r²SCAN+rVV10": 5.74, "PBEsol": 5.26, "RPBE": 4.75}, "with zero-point energies": {"r²SCAN": 5.56, "r²SCAN+rVV10": 5.71, "PBEsol": 5.23, "RPBE": 4.73}}}, "binding energy, eV": {"static": {"r²SCAN": 0.45, "r²SCAN+rVV10": 0.48, "PBEsol": 0.61, "RPBE": 0.5}, "with zero-point energies": {"r²SCAN": 0.65, "r²SCAN+rVV10": 0.68, "PBEsol": 0.82, "RPBE": 0.71}}, "agreement": "r²SCAN, r²SCAN+rVV10, PBEsol and RPBE put the static binding energy from 0.45 to 0.61 eV, a spread of 36% of r²SCAN's value.", "log₁₀ of the vacancies per host atom that would trap half of the guests": {"100 °C": {"r²SCAN": -9.3, "r²SCAN+rVV10": -9.7, "PBEsol": -11.6, "RPBE": -10.1}, "400 °C": {"r²SCAN": -5.6, "r²SCAN+rVV10": -5.9, "PBEsol": -6.9, "RPBE": -6.0}, "800 °C": {"r²SCAN": -4.0, "r²SCAN+rVV10": -4.2, "PBEsol": -4.8, "RPBE": -4.3}}, "in r²SCAN": {"form": "The guest is on a site of N, 0.0 Å from its centre.", "guest's nearest atoms' distances, Å": {"Ta": [2.24, 2.24, 2.24, 2.24, 2.24, 2.24], "N": [2.89, 2.89]}, "guest's Bader charge, e": -0.6, "guest's Bader volume, Å³": 5.4, "quanta of the guest's vibrations, meV": [50, 50, 110], "relaxation volume, Å³": 0.7, "strain energy of the fixed cell, eV": 0.0, "atoms around the guest (x y z from it, Å)": "Ta 1.49 0.86 1.45; Ta 1.49 0.86 -1.45; Ta -1.49 0.86 1.45; Ta -1.49 0.86 -1.45; Ta 0.00 -1.72 1.45; Ta 0.00 -1.72 -1.45; N 0.00 0.00 -2.89; N 0.00 0.00 2.89; N 1.47 -2.55 0.00; N -1.48 2.55 0.00; N -1.47 -2.55 0.00; N -2.95 0.00 0.00; N 1.48 2.55 0.00; N 2.95 0.00 0.00"}}, "at the Ta vacancy": {"lone vacancy's formation energy, eV": {"r²SCAN": 3.66, "r²SCAN+rVV10": 3.87, "PBEsol": 3.71, "RPBE": 3.04}, "solution energy, with the making of the vacancy, eV": {"from H₂ gas": {"static": {"r²SCAN": 3.28, "r²SCAN+rVV10": 3.44, "PBEsol": 3.29, "RPBE": 2.87}, "with zero-point energies": {"r²SCAN": 3.41, "r²SCAN+rVV10": 3.57, "PBEsol": 3.43, "RPBE": 3.01}}}, "binding energy, eV": {"static": {"r²SCAN": 1.29, "r²SCAN+rVV10": 1.32, "PBEsol": 1.24, "RPBE": 1.24}, "with zero-point energies": {"r²SCAN": 1.33, "r²SCAN+rVV10": 1.36, "PBEsol": 1.28, "RPBE": 1.28}}, "agreement": "r²SCAN, r²SCAN+rVV10, PBEsol and RPBE put the static binding energy from 1.24 to 1.32 eV, a spread of 6% of r²SCAN's value.", "log₁₀ of the vacancies per host atom that would trap half of the guests": {"100 °C": {"r²SCAN": -18.8, "r²SCAN+rVV10": -19.1, "PBEsol": -18.1, "RPBE": -18.0}, "400 °C": {"r²SCAN": -10.7, "r²SCAN+rVV10": -10.9, "PBEsol": -10.4, "RPBE": -10.3}, "800 °C": {"r²SCAN": -7.0, "r²SCAN+rVV10": -7.1, "PBEsol": -6.8, "RPBE": -6.8}}, "in r²SCAN": {"form": "The guest lies 1.47 Å from the nearest site, which is one of Ta. Site with no atom of its own within 0.7 Å: Ta (1.5 Å from the guest).", "guest's nearest atoms' distances, Å": {"Ta": [1.81, 1.81], "N": [2.24, 2.24, 2.24, 2.24]}, "guest's Bader charge, e": -0.37, "guest's Bader volume, Å³": 4.6, "quanta of the guest's vibrations, meV": [120, 190, 234], "relaxation volume, Å³": -2.7, "strain energy of the fixed cell, eV": 0.01, "atoms around the guest (x y z from it, Å)": "Ta -0.18 1.80 0.00; Ta -1.65 -0.75 0.00; N -0.28 -1.64 -1.51; N -0.28 -1.64 1.51; N 1.28 1.06 -1.51; N 1.28 1.06 1.51; N -1.68 0.97 -1.45; N -1.68 0.97 1.45; Ta 1.28 -0.74 -2.77; Ta 1.28 -0.74 2.77; Ta -0.22 -3.22 0.00; Ta 2.68 1.80 0.00; Ta -0.19 1.82 -2.89; Ta -0.19 1.82 2.89; Ta -1.67 -0.75 -2.89; Ta -1.67 -0.75 2.89"}}}, "run_times": ["a perfect crystal, relaxed in r²SCAN in VASP, 3 runs (1 to 2 atoms): 60 to 240 s each on 32 vCPUs (AMD EPYC, Intel Xeon).", "a perfect crystal, relaxed in PBEsol in VASP, 2 runs (1 to 2 atoms): 65 to 66 s each on 32 vCPUs (AMD EPYC, Intel Xeon).", "a perfect crystal, relaxed in RPBE in VASP, 2 runs (1 to 2 atoms): 53 to 106 s each on 32 vCPUs (AMD EPYC).", "a perfect crystal, relaxed in r²SCAN+rVV10 in VASP, 2 runs (1 to 2 atoms): 73 to 127 s each on 32 vCPUs (AMD EPYC).", "a reference gas, relaxed in r²SCAN in VASP, with its vibrations, 2 runs (2 atoms): 197 to 351 s each on 16 vCPUs (AMD EPYC).", "a reference gas, relaxed in PBEsol in VASP, with its vibrations, 2 runs (2 atoms): 131 to 195 s each on 16 vCPUs (AMD EPYC).", "a reference gas, relaxed in RPBE in VASP, with its vibrations, 2 runs (2 atoms): 90 to 185 s each on 16 vCPUs (AMD EPYC).", "a reference gas, relaxed in r²SCAN+rVV10 in VASP, with its vibrations, 2 runs (2 atoms): 550 to 1,448 s each on 16 vCPUs (AMD EPYC).", "single points in r²SCAN and r²SCAN+rVV10 in VASP, with Bader charges by critic2, and r²SCAN's levels on the fine mesh, 8 runs (127 to 129 atoms): 1,807 to 6,918 s each on 32 vCPUs (AMD EPYC, Intel Xeon).", "a PBEsol single point in VASP, on the coarse mesh, 8 runs (127 to 129 atoms): 506 to 916 s each on 16 vCPUs (AMD EPYC, Intel Xeon).", "a RPBE single point in VASP, on the coarse mesh, 8 runs (127 to 129 atoms): 676 to 1,205 s each on 16 vCPUs (AMD EPYC, Intel Xeon).", "a search for forms and paths with the learned potential PET-OMat-S 1.0, which only proposes structures (129 atoms): 492 s on 8 vCPUs (Intel Xeon).", "a search for forms and paths with the learned potential PET-MAD-S 1.6, which only proposes structures (129 atoms): 785 s on 8 vCPUs (Intel Xeon).", "the choice of the next runs, with any further paths from the learned potential PET-OMat-S 1.0, 5 runs: 2 to 3 s each on 4 vCPUs (AMD EPYC).", "a r²SCAN single point in VASP, to screen a proposed structure, 17 runs (127 to 129 atoms): 500 to 947 s each on 16 vCPUs (AMD EPYC, Intel Xeon).", "a r²SCAN relaxation in VASP, with the guest's force constants, 4 runs (128 to 129 atoms): 1,330 to 4,815 s each on 32 vCPUs (AMD EPYC, Intel Xeon).", "a r²SCAN search for a saddle in VASP, with the guest's force constants and a descent to its ends, 2 runs (129 atoms): 2,686 to 3,682 s each on 32 vCPUs (AMD EPYC).", "PBEsol single points in VASP, with and without spin, 4 runs (128 to 129 atoms): 1,146 to 2,524 s each on 16 vCPUs (AMD EPYC, Intel Xeon).", "a search for single sites' forms with the learned potential PET-MAD-S 1.6, which only proposes structures, 2 runs (127 atoms): 613 to 728 s each on 4 vCPUs (AMD EPYC).", "a search for single sites' forms with the learned potential PET-OMat-S 1.0, which only proposes structures, 2 runs (127 atoms): 407 to 592 s each on 4 vCPUs (AMD EPYC).", "a r²SCAN relaxation in VASP, 2 runs (127 atoms): 755 to 1,007 s each on 32 vCPUs (AMD EPYC, Intel Xeon).", "a search for the guest's forms at a vacancy with the learned potential PET-OMat-S 1.0, which only proposes structures, 4 runs (128 atoms): 127 to 192 s each on 8 vCPUs (AMD EPYC, Intel Xeon).", "a search for the guest's forms at a vacancy with the learned potential PET-MAD-S 1.6, which only proposes structures, 2 runs (128 atoms): 164 to 348 s each on 8 vCPUs (AMD EPYC, Intel Xeon)."]}